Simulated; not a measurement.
{"formula": "Gd(BF4)3", "space_group": "P6_3/m", "property": "effective masses", "method": {"name": "r²SCAN without spin–orbit coupling or phonons, as the bare bands' conductivity masses, averaged over each edge's carriers at 300 K", "program": "The DFT code and BoltzTraP2 26.3.1"}, "notes": ["A carrier's mass is the harmonic mean over directions.", "The distance to the next band is the least at one k-point, among the states within 0.1 eV of the edge.", "A density-of-states mass is that of one band with both spins which would hold as many carriers.", "Spin–orbit coupling on its heavy atoms can change the masses markedly.", "The moments are held in their order, which a real crystal may have lost at 300 K. Another order, even of nearly the same energy, can halve or double a heavy mass.", "Values are capped at 50 mₑ. A heavier mass is only rough, and the interpolation's noise can make it far too light.", "The remaining notes are on the crystal's structure and ground state.", "The gap of a halide in r²SCAN is typically 25 to 35% too narrow, by our tests.", "r²SCAN can choose the wrong magnetic order, or give one to a crystal that really has none."], "caution": "Some of these results are doubtful; see the notes after them.", "structure": {"cell": {"a": 8.941, "c": 5.665}, "sites": [["Gd", "2c", "1/3", "2/3", 0.25], ["B", "6h", 0.3835, 0.0921, 0.25], ["F", "6h", 0.0307, 0.4722, 0.25], ["F", "6h", 0.2126, 0.0182, 0.25], ["F", "12i", 0.2006, 0.7403, 0.5485]], "relaxed_in": "r²SCAN", "starting_structure": "a guess, made by putting other elements into another crystal's structure, and relaxing or resizing it with learned potentials"}, "values": {"electron_mass_mₑ": "over 50", "electron_masses_by_direction_mₑ": {"in the ab plane": "over 50", "along c": "over 50"}, "electron_density_of_states_mass_mₑ": 42, "effective_density_of_conduction_states_at_300_K_per_cm3": 6.9e+21, "conduction_bottom_at": "Γ", "distance_to_the_next_conduction_band_of_its_spin_eV": 0.0, "distance_to_the_conduction_bottom_of_the_other_spin_eV": 3.01, "hole_mass_mₑ": "over 50", "hole_masses_by_direction_mₑ": {"in the ab plane": "over 50", "along c": "over 50"}, "hole_density_of_states_mass_mₑ": 41, "effective_density_of_valence_states_at_300_K_per_cm3": 6.5e+21, "valence_top_at": "L", "distance_to_the_next_valence_band_of_its_spin_eV": 0.0, "distance_to_the_valence_top_of_the_other_spin_eV": 0.02}, "ground_state": {"method": "r²SCAN", "program": "dft", "energy_above_hull_meV_per_atom": 0, "magnetic_order": "ferromagnetic", "kind_of_order_is_decided_in_this_method": false}, "notes_on_the_results": {"notes": ["Electrons, whose edge lies at Γ: 7200 mₑ in the ab plane and 620 along c, with a harmonic mean of 1600. Their density-of-states mass, that of one band with both spins which would hold as many carriers as all their valleys do, is 42.1 mₑ. At the edge's own wavevector, the next band of its spin lies 0.01 eV higher. Among the states within 0.1 eV of the edge, that vertical distance falls to zero. The other spin's edge lies about 3.01 eV higher.", "Holes, whose edge lies at L: 170 mₑ in the ab plane and 51 along c, with a harmonic mean of 95. Their density-of-states mass, that of one band with both spins which would hold as many carriers as all their valleys do, is 40.7 mₑ. Two bands of one spin meet at the edge, to within 5 meV. The other spin's edge lies about 0.02 eV lower.", "The conduction bottom is probably gadolinium's empty 4f level, as it chiefly was in 161 of the 162 similar crystals with such heavy electrons whose edges we analysed. The electrons' masses then depend strongly on where that level falls, and in one repeat a second code's was nearly three times as heavy.", "A check of the slopes at some points suggests that the interpolation makes the electrons about 11% too heavy.", "A check of the slopes at some points suggests that the interpolation makes the holes about 12% too heavy.", "The remaining notes are on the crystal's structure and ground state.", "The magnetic order is undecided, since the lowest states are too close to rank with confidence."], "on_the_method": {"known_error": "We have no test on magnets or on bands as narrow as its electrons' and holes', whose masses depend strongly on the functional, and whose real carriers often hop as small polarons."}}, "run_times": {"this_property": ["r²SCAN single point with band energies, 6 runs (32 atoms, 175 k-points, spin-polarised): from 25 s (bands at 43 k-points) to 1.8 min (bands at 160 k-points) on 16 vCPUs (Intel Xeon), summing to 7.2 min.", "BoltzTraP2, band interpolation and Boltzmann transport (32 atoms, 38 bands, 28 irreducible k-points): 8 s on 4 vCPUs (AMD EPYC).", "Together these used 1.9 vCPU-hours."]}}